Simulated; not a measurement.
{"formula": "La3CoAg", "space_group": "Pnma", "property": "magnetic ground state among collinear orders", "method": {"name": "r²SCAN", "program": "dft", "known_error": "On metals of V to Ni other than oxides and halides in our tests, it told rightly whether a magnet has a net moment or is an antiferromagnet in 82 of 96, made strong magnets' net moments 14% too large on average, and gave moments to 13 of 22 that have no magnetic order. Its competing phases and elements may have used any of our builds. Put on one zero, their energies agreed within 0.13 meV per atom in nine of ten, but about one magnetic run in fifty ended in another state."}, "structure": {"cell": {"a": 8.298, "b": 4.866, "c": 14.045}, "sites": [["La", "4c", 0.0174, 0.25, 0.1075], ["La", "4c", 0.1507, 0.25, 0.5152], ["La", "4c", 0.3077, 0.25, 0.7971], ["Co", "4c", 0.189, 0.25, 0.9442], ["Ag", "4c", 0.4002, 0.25, 0.1695]], "relaxed_in": "r²SCAN", "starting_structure": "a guess, made by putting other elements into another crystal's structure, and relaxing or resizing it with learned potentials"}, "values": {"magnetic_order": "none", "kind_of_order_is_decided_in_this_method": true, "net_moment_μB_per_formula_unit": 0.0}, "ground_state": {"method": "r²SCAN", "program": "dft", "energy_above_hull_meV_per_atom": 0}, "notes_on_the_results": {"notes": ["No lower state came from starting with parallel or opposed spins."]}}